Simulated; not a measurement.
{"formula": "LuAg(SO4)2", "space_group": "P2_1/m", "property": "band gap", "method": {"name": "HSE06, without phonons or spin–orbit coupling, but for the values that name the coupling", "program": "dft", "known_error": "In our tests on crystals other than halides to which it gave 4 to 6 eV, HSE06 missed 14 measured band gaps by 0.4 eV on average, nearly always too narrow, and 28 edges of absorption by as much, either way."}, "notes": ["Coordinates of k are in the reciprocal axes of the conventional cell."], "structure": {"cell": {"a": 4.694, "b": 6.719, "c": 10.051, "beta": 96.07}, "sites": [["Ag", "2e", 0.1215, 0.25, 0.376], ["Lu", "2e", 0.1426, 0.25, 0.8341], ["S", "2e", 0.6334, 0.25, 0.0719], ["S", "2e", 0.6635, 0.25, 0.6167], ["O", "2e", 0.3167, 0.25, 0.0544], ["O", "2e", 0.3634, 0.25, 0.6491], ["O", "2e", 0.6664, 0.25, 0.472], ["O", "2e", 0.7246, 0.25, 0.9336], ["O", "4f", 0.1793, 0.5769, 0.3169], ["O", "4f", 0.2572, 0.5725, 0.8543]], "relaxed_in": "r²SCAN", "starting_structure": "a guess, made by putting other elements into another crystal's structure, and relaxing or resizing it with learned potentials"}, "values": {"band_gap_eV": 5.08, "gap_type": "indirect", "valence_top_at": "zone-boundary point k = (0.5, 0.5, −0.5)", "conduction_bottom_at": "Γ", "least_direct_gap_eV": 5.67, "least_direct_gap_at": "Γ", "band_gap_with_spin_orbit_eV": 5.03}, "ground_state": {"method": "r²SCAN", "program": "dft", "energy_above_hull_meV_per_atom": 0, "band_gap_eV": 3.65, "magnetic_order": "none"}, "notes_on_the_results": {"notes": ["The gap with spin–orbit coupling is HSE06's, less the 0.05 eV that the coupling takes from the gap in r²SCAN on this structure."]}, "run_times": {"this_property": ["HSE06 single point with band energies (24 atoms, 16 k-points, bands at 4 k-points): 28 s on 16 vCPUs (Intel Xeon).", "r²SCAN+SOC single point with band energies (24 atoms, 30 k-points, with a search for the band edges over many further k-points): 33 s on 16 vCPUs (Intel Xeon).", "Together these used 16 vCPU-minutes.", "Of these, the runs added for a study of the band edges with spin–orbit coupling (methods run: r²SCAN+SOC) used 8.8 vCPU-minutes.", "A calculation may also rest on runs that weren't added for it."]}}